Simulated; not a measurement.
{"formula": "Pd8AgSi2", "space_group": "Immm", "property": "Bader charges", "method": {"name": "r²SCAN, with Bader's analysis of the density", "program": "our DFT code", "known_error": "In our tests on over 100 crystals, our DFT code's and VASP's mean charges of an element differed by 0.01 e in the median, and by about 0.3 e at most, in perchlorates, where our DFT code's match a calculation with all the electrons."}, "notes": ["Sites are numbered by element in the order of the structure's list, and are given only where an element's atoms differ by 0.05 e or more.", "A Bader charge is not an oxidation state: in a salt it's usually smaller, and in an alloy it also counts how the atoms share the space.", "Our own script averages the atoms' charges, and gives any maximum of the density on a bond between two like atoms of a non-metal or metalloid to those atoms.", "Electrons between the atoms, as in an electride, count as an atom's unless the density has a maximum there."], "structure": {"cell": {"a": 3.897, "b": 6.945, "c": 12.053}, "sites": [["Pd", "4g", 0, 0.3091, 0], ["Pd", "4i", 0, 0, 0.1523], ["Pd", "8l", 0, 0.2145, 0.3362], ["Ag", "2b", 0, 0.5, 0.5], ["Si", "4j", 0.5, 0, 0.3107]], "relaxed_in": "r²SCAN", "starting_structure": "a guess, made by putting other elements into a known structure and scaling its cell"}, "values": {"mean_charges_e": {"Pd": -0.21, "Ag": 0.11, "Si": 0.79}, "charges_of_unlike_sites_e": {"Pd1": -0.15, "Pd2": -0.14, "Pd3": -0.28}, "mean_basin_volumes_Å3": {"Pd": 15.8, "Ag": 14.8, "Si": 11.0}}, "ground_state": {"method": "r²SCAN", "program": "our DFT code", "energy_above_hull_meV_per_atom": 78, "magnetic_order": "none"}, "run_times": {"this_property": ["Our DFT code, r²SCAN single point with Bader charges (11 atoms, 540 k-points): 59 s on 4 vCPUs (Intel Xeon)."]}}